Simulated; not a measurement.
{"property": "nucleation of a metal on a surface: a small cluster, flat against heaped", "metal": "Al", "atoms": 5, "substrate": "Cu(111)", "series": ["Al clusters on Cu(111), by the number of atoms", "Clusters of 5 atoms on Cu(111), by the metal", "Clusters of 5 Al atoms, by the substrate"], "slab": "The slab was cut from the bulk crystal, and its lowest 32 atoms are held. Its cell has 64 atoms.", "method": "Plane-wave PAW DFT, with a dipole correction, a 3×3 k-mesh and 0.15 eV of Gaussian smearing, from which the energies are extrapolated to none. r²SCAN+rVV10 (cutoff 450 eV) chose the structures. RPBE (420 eV) and PBEsol (420 eV) relaxed those again wherever they give a value, with no wider search. Each of these has its own lattice constant. In the DFT code each final energy had a search for lower electronic states with collinear spins, which doesn't try every magnetic order. There is no spin–orbit, zero-point or thermal term, and no vibrations were calculated. The free atom is in each method's lowest state, which needn't be the real atom's.", "search": "The learned potentials PET-MAD-S v1.6.0 and PET-OMat-S v1.0.0 (with D3) relaxed 200 random, grown and altered starts, and any that split or came within 4.3 Å of its periodic image was dropped. r²SCAN+rVV10 at 450 eV on a 2×2 k-mesh shifted off Γ began to relax 13 of their low structures, and went on with 4, of which 4 had the full settings. A potential also chose some of the relaxations' steps, but every structure here ends on DFT's own forces (at most 0.06 eV/Å, or 0.08 in the other relaxed methods).", "definitions": "A cluster is heaped if an atom sits on top of others, or stands over 1.2 Å above one and clearly further from the slab, so an upright one counts. Any other is called flat, and can be tilted, puckered or even three-dimensional. Either may be a saddle. One under which a bond of the slab has parted counts apart, as reacted. Reactions, alloying and defects weren't searched for. But for their difference, the energies are of the lower of flat and heaped, and a positive binding is a gain.", "known_errors": "This method missed our own marks against measurements. In r²SCAN+rVV10, dimers' binding on metals had a median error of 47% (0.09 eV; always guessing the measured median gives 34%), too strong in 6 of 14, with the right sign in 10 of 11 changes over 0.1 eV. Lone atoms' binding, nearly all on metals, had a median error of 26% (0.53 eV; always guessing the measured median gives 15%), too strong in 21 of 26, with the right sign in 48 of 62 changes over 0.1 eV. Whether the flat cluster of six is the lower gave the observed wetting in 50 of 59 pairs, and wrongly said 'wets' in 9 and 'does not wet' in 0, while guessing that metals alone are wetted gets 50. No nitride, silica or passivated face was among these. A search of twice the effort from another seed, on 25 random pairs of this sort, ended over 0.1 eV lower for 8 of 129 structures and as much higher for 1 (by at most 1.2 eV, or 11% of that one's binding against free atoms). It found 6 forms that the first hadn't, and missed 3. With a denser mesh (and a metal one layer thicker) or a wider sheet, the binding per atom of 12 clusters of four against free atoms moved by at most 0.09 eV (2%). Heaped less flat moved by at most 0.11 eV (10% of its mean size), but for one case whose new search missed the lowest heap, by 2.0 eV.", "doubts": ["Some of these results are doubtful; see the notes after them."], "energies_eV": {"heaped less flat, for the whole cluster (positive if flat is lower)": {"r²SCAN+rVV10": 0.65, "RPBE": 0.5, "PBEsol": 0.62}, "binding per atom, against lone adatoms": {"r²SCAN+rVV10": 0.45, "RPBE": 0.43, "PBEsol": 0.44}, "binding of the last atom, against a lone adatom": {"r²SCAN+rVV10": 0.91, "RPBE": 0.82, "PBEsol": 0.86}, "energy per atom over the bulk metal": {"r²SCAN+rVV10": -0.04, "RPBE": 0.09, "PBEsol": -0.01}, "binding per atom, against free atoms": {"r²SCAN+rVV10": 3.78, "RPBE": 3.07, "PBEsol": 3.82}, "binding against two clusters, of 3 and 2 atoms": {"r²SCAN+rVV10": 1.12, "RPBE": 1.04, "PBEsol": 1.08}}, "agreement_on_the_sign": {"heaped less flat, for the whole cluster (positive if flat is lower)": "all 3 methods agree", "binding per atom, against lone adatoms": "all 3 methods agree"}, "structures_in_r²SCAN+rVV10": {"surface_cell_ang": [[10.07, 0.0], [5.04, 8.72]], "flat": {"shape": "planar", "raised_atoms": 0, "distances_between_neighbours_ang": [2.65, 2.65, 2.66, 2.67, 2.67, 2.79, 2.79], "each_atom's_nearest_in_the_slab_ang": ["Cu 2.44, Cu 2.50, Cu 2.60", "Cu 2.39, Cu 2.49, Cu 2.50", "Cu 2.51, Cu 2.51, Cu 2.63", "Cu 2.44, Cu 2.50, Cu 2.60", "Cu 2.39, Cu 2.48, Cu 2.50"], "heights_over_the_clean_slab's_highest_atom_but_H_ang": [2.03, 1.96, 2.09, 2.03, 1.96], "largest_move_of_a_slab_atom_but_H_ang": 0.09, "bader_charge_e": 3.1, "atoms'_Hirshfeld_moments_muB": [0.0, 0.0, 0.0, 0.0, 0.0], "moment_of_the_cell_muB": 0.0, "work_function_eV": 4.36, "binding_within_the_cluster_lifted_off_and_frozen_eV": 9.06, "binding_of_that_frozen_cluster_to_the_slab_eV": 9.85, "distance_to_its_periodic_image_ang": 4.8, "atoms_from_its_middle_ang": ["Al 1.89 0.44 0.02", "Al 0.53 2.74 -0.05", "Al -0.89 0.51 0.08", "Al 0.57 -1.86 0.01", "Al -2.10 -1.84 -0.05"], "nearest_slab_atoms_ang": ["Cu 0.48 4.11 -2.01", "Cu -3.32 -2.48 -2.01", "Cu 1.78 -2.49 -2.00", "Cu 3.04 -0.31 -2.00", "Cu -0.74 -2.52 -2.01", "Cu 1.81 1.90 -2.01", "Cu -0.80 1.92 -2.00", "Cu -2.06 -0.27 -2.00", "Cu 0.46 -0.27 -2.04", "Cu -2.04 -4.64 -1.93"]}, "heaped": {"shape": "three-dimensional", "raised_atoms": 1, "distances_between_neighbours_ang": [2.61, 2.61, 2.62, 2.62, 2.81, 2.82, 2.93, 2.96], "each_atom's_nearest_in_the_slab_ang": ["Cu 3.80", "Cu 2.38, Cu 2.48, Cu 2.49", "Cu 2.38, Cu 2.46, Cu 2.50", "Cu 2.36, Cu 2.48, Cu 2.52", "Cu 2.37, Cu 2.47, Cu 2.52"], "heights_over_the_clean_slab's_highest_atom_but_H_ang": [3.58, 1.94, 1.94, 1.94, 1.94], "largest_move_of_a_slab_atom_but_H_ang": 0.1, "bader_charge_e": 3.07, "atoms'_Hirshfeld_moments_muB": [0.0, 0.0, 0.0, 0.0, 0.0], "moment_of_the_cell_muB": 0.0, "work_function_eV": 4.17, "binding_within_the_cluster_lifted_off_and_frozen_eV": 8.98, "binding_of_that_frozen_cluster_to_the_slab_eV": 9.28, "distance_to_its_periodic_image_ang": 6.2, "atoms_from_its_middle_ang": ["Al -0.01 0.00 1.31", "Al 1.41 1.47 -0.33", "Al 1.41 -1.47 -0.33", "Al -1.41 1.48 -0.33", "Al -1.40 -1.48 -0.33"], "nearest_slab_atoms_ang": ["Cu -2.53 2.21 -2.27", "Cu -2.53 -2.22 -2.27", "Cu 2.58 2.20 -2.26", "Cu 2.59 -2.21 -2.26", "Cu 1.28 -0.01 -2.31", "Cu -1.20 -0.01 -2.30", "Cu 0.02 2.23 -2.25", "Cu 0.03 -2.26 -2.25", "Cu -3.72 0.00 -2.17", "Cu 3.79 0.00 -2.18"]}}, "lone_adatom": {"binding_against_the_free_atom_eV": {"r²SCAN+rVV10": 3.33, "RPBE": 2.64, "PBEsol": 3.39}, "in_r²SCAN+rVV10": {"each_atom's_nearest_in_the_slab_ang": ["Cu 2.41, Cu 2.41, Cu 2.41"], "heights_over_the_clean_slab's_highest_atom_but_H_ang": [1.87], "largest_move_of_a_slab_atom_but_H_ang": 0.05, "bader_charge_e": 0.88, "atoms'_Hirshfeld_moments_muB": [0.0], "moment_of_the_cell_muB": 0.0, "work_function_eV": 4.56}}, "free_atom's_unpaired_electrons": {"r²SCAN+rVV10": 1.0, "RPBE": 1.0, "PBEsol": 1.0}, "bulk_metal_cohesive_energy_eV": {"r²SCAN+rVV10": 3.74, "RPBE": 3.16, "PBEsol": 3.81}, "clean_slab_in_r²SCAN+rVV10": {"work_function_eV": 4.93}, "other_runs": "Those of the lone adatom, the clean slab and the other references are in this pair's record of two atoms, and each smaller cluster's in its own.", "notes_on_the_results": {"doubts": ["With 4 and 5 Al a learned potential gave a lower structure that came too near its periodic image, such as an endless chain, so a larger cell may hold a lower and longer shape."]}, "run_times": ["search for a cluster's structures on the learned potential PET-MAD-S v1.6.0 (69 atoms): 586 s on 8 vCPUs (AMD EPYC).", "search for a cluster's structures on the learned potential PET-OMat-S v1.0.0 (69 atoms): 332 s on 8 vCPUs (AMD EPYC).", "r²SCAN+rVV10 points of a first look at a cluster (first steps chosen on PET-MAD-S v1.6.0, corrected to them), in the DFT code, 7 runs (69 atoms): 59 to 160 s each on 8 vCPUs (AMD EPYC, Intel Xeon).", "r²SCAN+rVV10 points of a first look at a cluster (first steps chosen on PET-OMat-S v1.0.0, corrected to them), in the DFT code, 6 runs (69 atoms): 63 to 150 s each on 8 vCPUs (AMD EPYC, Intel Xeon).", "r²SCAN+rVV10 points that relax a cluster (first steps chosen on PET-MAD-S v1.6.0, corrected to them), in the DFT code (69 atoms): 39 s on 8 vCPUs (AMD EPYC).", "r²SCAN+rVV10 points that relax a cluster, with the search for lower states (first steps chosen on PET-MAD-S v1.6.0, corrected to them), in the DFT code, 3 runs (69 atoms): 521 to 1,127 s each on 16 vCPUs (Intel Xeon).", "r²SCAN+rVV10 points that relax a cluster, with the search for lower states (first steps chosen on PET-OMat-S v1.0.0, corrected to them), in the DFT code (69 atoms): 407 s on 16 vCPUs (AMD EPYC).", "RPBE points that relax a cluster, with the search for lower states (first steps chosen on PET-MAD-S v1.6.0, corrected to them), in the DFT code (69 atoms): 200 s on 16 vCPUs (AMD EPYC).", "PBEsol points that relax a cluster, with the search for lower states (first steps chosen on PET-MAD-S v1.6.0, corrected to them), in the DFT code (69 atoms): 479 s on 16 vCPUs (Intel Xeon).", "r²SCAN+rVV10 single points of a cluster lifted off its slab, with the search for lower states, in the DFT code, 2 runs (5 atoms): 50 to 124 s each on 8 vCPUs (AMD EPYC).", "RPBE points that relax a cluster, with the search for lower states (first steps chosen on PET-OMat-S v1.0.0, corrected to them), in the DFT code (69 atoms): 695 s on 16 vCPUs (Intel Xeon).", "PBEsol points that relax a cluster, with the search for lower states (first steps chosen on PET-OMat-S v1.0.0, corrected to them), in the DFT code (69 atoms): 184 s on 16 vCPUs (AMD EPYC)."]}